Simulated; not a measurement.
{"formula": "Ta2Pd3S8", "space_group": "Pbam", "property": "elastic stiffness", "method": {"name": "r²SCAN, from the stresses under strains of about 1% with the atoms relaxed, at 0 K", "program": "dft", "known_error": "In our tests of r²SCAN on semiconductors and insulators without moments, the bulk modulus was typically 6% from the measured one (167 crystals), and the shear modulus 4%, mostly too high (57)."}, "notes": ["The constants are the independent ones, in Voigt's notation, with x along a and y in the plane of a and b.", "The first three moduli are a polycrystal's, as Hill's means of Reuss's and Voigt's bounds, and they give the sound speeds and the Debye temperature. The hydrostatic bulk modulus is a single crystal's, in the limit of zero pressure. The minimum conductivity is Cahill's estimate of what vibrations alone would carry in the same solid fully disordered, at high temperature, and isn't the crystal's.", "An elastically stable crystal can still have unstable vibrations.", "The values leave out spin–orbit coupling."], "caution": "Some of these results are doubtful; see the notes after them.", "values": {"bulk_modulus_GPa": 27.7, "shear_modulus_GPa": 21.0, "young_modulus_GPa": 50.3, "poisson_ratio": 0.2, "elastically_stable": true, "elastic_constants_GPa": {"C11": 31.5, "C12": 13.4, "C13": 8.8, "C22": 43.7, "C23": 10.7, "C33": 148, "C44": 12.3, "C55": 15.9, "C66": 31.5}, "density_g_per_cm3": 5.74, "hydrostatic_bulk_modulus_GPa": 23.2, "bulk_modulus_bounds_GPa": [23.2, 32.2], "shear_modulus_bounds_GPa": [17.4, 24.7], "universal_anisotropy_index": 2.5, "bulk_over_shear_modulus": 1.32, "young_moduli_along_x_y_z_GPa": [27.2, 37.7, 145], "linear_compressibilities_along_x_y_z_per_TPa": [24.5, 14.3, 4.25], "longitudinal_sound_speed_km_per_s": 3.12, "transverse_sound_speed_km_per_s": 1.91, "mean_sound_speed_km_per_s": 2.11, "debye_temperature_K": 228, "minimum_lattice_thermal_conductivity_W_per_m_K": 0.51}, "structure": {"cell": {"a": 10.639, "b": 14.773, "c": 3.452}, "sites": [["Pd", "2a", 0, 0, 0], ["Pd", "4g", 0.1391, 0.2758, 0], ["Ta", "4h", 0.1994, 0.8776, 0.5], ["S", "4g", 0.0341, 0.8441, 0], ["S", "4g", 0.2202, 0.9982, 0], ["S", "4h", 0.0724, 0.3737, 0.5], ["S", "4h", 0.2349, 0.7152, 0.5]], "relaxed_in": "r²SCAN", "starting_structure": "a guess, made by putting other elements into another crystal's structure, and relaxing or resizing it with learned potentials"}, "ground_state": {"method": "r²SCAN", "program": "dft", "energy_above_hull_meV_per_atom": 0, "magnetic_order": "none"}, "notes_on_the_results": {"notes": ["The crystal is so anisotropic that its polycrystal's moduli are only a rough guide.", "The remaining notes are on the crystal's structure and ground state.", "At its size, the gap in r²SCAN is typically 20 to 40% too narrow, by our tests, and can be under half the real one."]}, "run_times": {"this_property": ["r²SCAN relaxation in a fixed cell for the elastic constants, 7 runs (26 atoms, 42 k-points): from 16 s (3 steps) to 43 s (5 steps) on 16 vCPUs (AMD EPYC), summing to 3.5 min."]}}